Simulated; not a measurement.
{"property": "cleavage with guests", "host": "RuAl", "host_structure": "B2", "plane": "(1 1 0)", "guest": "In on Al sites", "coverage": "1.99 per nm², which is 1 in 4 of the plane's own cells", "series": ["The cleavage of B2 RuAl on (1 1 0), with guests on Al sites, 1 in 4 cells", "The cleavage of B2 RuAl on (1 1 0), with In on Al sites"], "definition": "The guests lie in an ordered sheet at the cut. The work of separation is the energy to part the crystal at a cut, per unit area, and so is the sum of the two new faces' energies. The rigid one moves the two sides apart with no atom relaxed, and the traction is its slope with the opening. The relaxed work's change for each guest is the guest's energy on the new face less that in the crystal, which is the segregation energy in Rice and Wang's theory of embrittlement. A negative one weakens the crystal. The number of guests is fixed, as in a fast fracture, and every cell is neutral. The relaxed work takes them from their lowest form in the crystal to their lowest on a face, and the rigid one parts the crystal as it has relaxed around them. The rigid values are those of one cut. The cut one layer further along, or one that leaves the guests on the other half, can be weaker. Other defects of the same atoms in the crystal, such as an interstitial guest beside a vacancy, weren't searched, and may be lower. The z axis is the plane's normal, so a slab's upper face is (1 1 0).", "method": "r²SCAN in VASP 6.6.1 (a patched build), on 56 sites that are 14.8 Å thick, in a cell of 7.30 × 7.30 Å at 71°, with about 12.5 Å of vacuum once they're apart. The learned potential PET-MAD ranked the plane's cuts, of which r²SCAN's lowest was taken, and searched the clean faces for a reconstruction in this cell. It then relaxed the guest from the faces' outermost Al sites, and from each sort of Al site in the crystal, in 22 relaxations. r²SCAN relaxed the lowest forms, and every value and structure here is DFT's. In the crystal the plane's lattice and the cell's lean were held, and its height relaxed on the coarser mesh, so the traction at no opening isn't quite zero. The guest was given no moment of its own in its relaxations. In the guest's relaxations, the host's own atoms were given moments only on a face whose clean form has some. Proposed forms in which a layer peels off were left out, since in a metastable crystal they begin another phase. So were clean faces on which the search's heat or hard shakes had put an atom on another element's site, or sunk one metal below another, which takes diffusion. The slab's middle, with 8 of its atoms, was held as in the crystal. The rest was relaxed on 12 k-points, and the energy is on 32 k-points, with Methfessel–Paxton smearing of 0.2 eV and, where its faces differ, a dipole correction. A relaxation had that only if the slab has a gap and its two vacuum levels differ by over 1 eV. The closed cell has the same points in the plane, and its cut was opened by lengthening its third vector, with fewer points along that as it opens, which can move the curve's tail by up to 3% of the work. All values are from plane waves to 600 eV and the PAW datasets Ru_sv_GW, Al and In_d_GW. Stresses were corrected for the basis's Pulay stress. Moments, parallel on each face, were tried on any d elements among the atoms that lose bonds. A magnetic state is given if it's over 4 meV lower, so where moments are just setting in, a traction can be too high by a few per cent of the peak. PBEsol, RPBE and r²SCAN+rVV10 repeated the key energies, and the traction at r²SCAN's peak, as single points on its structures, strained to their own lattices, but for r²SCAN+rVV10, which is on r²SCAN's. The other functionals had the starting moments of r²SCAN's magnetic states, and tried no others. Bader's charges are from critic2. Neighbours are listed out to 3.15 Å, or to 1.22 times the nearest one's distance if that is more, and gaps are those on the k-mesh. There is no spin–orbit coupling, zero-point motion or temperature.", "known_errors": "Values of this sort haven't been checked against measurements. In a few tests, a finer k-mesh, a thicker slab or single points in a second code, our DFT code, moved a guest's change in the relaxed work by about 0.01 eV, or under 1% of its cell's work. A harder search of 9 random cases moved none by over 0.01 eV. Those forms are included, but a face, or a guest on a site, may have a lower one too. The changes in the rigid work and the traction depend far more on the guest's form, and on how it lies to the cut: with N in AlN, two equally low forms give the first as 0.0 and −1.0 eV. ", "doubts": ["Some of these results are doubtful; see the notes after them."], "change_in_the_relaxed_work_eV_per_guest": {"r2SCAN": -1.36, "PBEsol": -1.28, "RPBE": -1.35, "r2SCAN+rVV10": -1.32}, "agreement_on_that_change": "The methods agree on the sign. They span 0.08 eV, or 6% of their mean size.", "change_in_the_relaxed_work_percent": {"r2SCAN": -8.9, "PBEsol": -8.1, "RPBE": -10.1, "r2SCAN+rVV10": -7.7}, "change_in_the_rigid_work_eV_per_guest": {"r2SCAN": -0.94, "PBEsol": -0.88, "RPBE": -0.92, "r2SCAN+rVV10": -0.91}, "change_in_the_peak_traction_percent": {"r2SCAN": -6.6, "PBEsol": -4.7, "RPBE": -6.0, "r2SCAN+rVV10": -6.1}, "agreement_on_the_traction's_change": "The methods agree on the sign. They span 1.9 percentage points, or 32% of their mean size.", "relaxed_work_of_separation_J_per_m2": {"with_guests": {"r2SCAN": 4.44, "PBEsol": 4.66, "RPBE": 3.7, "r2SCAN+rVV10": 5.02}, "clean": {"r2SCAN": 4.87, "PBEsol": 5.06, "RPBE": 4.12, "r2SCAN+rVV10": 5.44}}, "peak_traction_GPa": {"with_guests": {"r2SCAN": 33.0, "PBEsol": 33.2, "RPBE": 28.3, "r2SCAN+rVV10": 34.4}, "clean": {"r2SCAN": 35.3, "PBEsol": 34.9, "RPBE": 30.1, "r2SCAN+rVV10": 36.6}}, "cut": {"bonds_broken_in_the_cell": "16 Ru–Al of 2.58 Å, 8 Ru–Ru of 2.98 Å, 8 Al–Al of 2.98 Å", "outermost_atoms": "4 Ru + 4 Al on both faces", "gap_between_its_atomic_planes_ang": 2.11}, "perfect_crystal_r2SCAN": {"space_group": "Pm-3m (221)", "conventional_cell_to_which_the_indices_refer": {"a_ang": 2.981}, "atoms": [{"element": "Ru", "neighbours_ang": "8 Al at 2.582, 6 Ru at 2.981", "bader_charge_e": -2.05}, {"element": "Al", "neighbours_ang": "8 Ru at 2.582, 6 Al at 2.981", "bader_charge_e": 2.05}]}, "guest_in_the_crystal_r2SCAN": {"distance_from_the_cut's_middle_ang": 1.07, "neighbours_ang": "4 Ru at 2.638, 4 Ru at 2.658, 2 Al at 2.974, 4 Al at 3.014", "bader_charge_e": 0.53, "expansion_along_the_normal_ang": 0.08, "starts_on_the_coarser_mesh": [{"start": "one of the search's", "ended": "as the one given"}], "structure": {"cell_ang": [[5.962, -4.216, 0.0], [5.962, 4.216, 0.0], [0.0, -2.108, 14.836]], "atoms_ang": ["Ru 0.002 2.108 1.074", "Al -1.490 0.016 1.080", "Ru 0.000 4.217 3.192", "Al -1.490 2.108 3.186", "Ru -0.001 6.323 5.308", "Al -1.490 4.215 5.300", "Ru -0.003 8.431 7.411", "Al -1.490 6.325 7.416", "Ru 0.000 10.540 9.523", "Al -1.490 8.432 9.530", "Ru 0.028 12.647 11.595", "Al -1.490 10.524 11.637", "Ru 0.030 14.803 13.777", "Ru 2.953 2.108 1.122", "Al 1.491 0.000 1.078", "Ru 2.981 4.215 3.193", "Al 1.478 2.108 3.206", "Ru 2.984 6.324 5.305", "Al 1.492 4.216 5.302", "Ru 2.982 8.432 7.409", "Al 1.492 6.324 7.414", "Ru 2.981 10.538 9.524", "Al 1.478 8.431 9.511", "Ru 2.979 12.647 11.643", "Al 1.491 10.539 11.639", "Ru 2.951 14.707 13.775", "Al 1.483 12.647 13.776", "Ru 5.989 2.108 1.122", "Al 4.471 -0.015 1.079", "Ru 5.962 4.215 3.193", "Al 4.471 2.108 3.204", "Ru 5.959 6.324 5.305", "Al 4.471 4.217 5.300", "Ru 5.961 8.432 7.409", "Al 4.471 6.322 7.416", "Ru 5.962 10.538 9.524", "Al 4.471 8.431 9.513", "Ru 5.964 12.647 11.643", "Al 4.471 10.555 11.638", "Ru 5.992 14.707 13.775", "Al 4.471 12.647 13.776", "Ru 8.941 2.108 1.074", "Al 7.452 0.000 1.078", "Ru 8.943 4.217 3.192", "Al 7.465 2.108 3.206", "Ru 8.944 6.323 5.308", "Al 7.451 4.216 5.302", "Ru 8.946 8.431 7.411", "Al 7.451 6.324 7.414", "Ru 8.943 10.540 9.523", "Al 7.465 8.431 9.511", "Ru 8.915 12.647 11.595", "Al 7.452 10.539 11.639", "Ru 8.912 14.803 13.777", "Al 7.459 12.647 13.776", "In -1.490 12.647 13.776"]}}, "guest_on_a_face_r2SCAN": {"face": "upper", "height_over_the_host's_outermost_atom_ang": 0.45, "neighbours_ang": "4 Ru at 2.690, 2 Ru at 2.932, 2 Al at 3.006", "bader_charge_e": 0.36, "moment_muB": -0.02, "work_function_eV": {"upper_face": 4.69, "lower_face": 4.8}, "moment_muB_per_cell": 2.97, "starts_on_the_coarser_mesh": [{"start": "one of the search's", "ended": "as the one given"}], "structure": {"cell_ang": [[5.962, -4.216, 0.0], [5.962, 4.216, 0.0], [0.0, 0.0, 25.1]], "atoms_ang": ["Ru 0.001 2.108 6.253", "Al -1.490 0.000 6.296", "Ru 0.001 4.216 8.374", "Al -1.490 2.108 8.352", "Ru 0.000 6.323 10.459", "Al -1.490 4.216 10.464", "Ru 0.000 8.431 12.574", "Al -1.490 6.323 12.574", "Ru -0.003 10.538 14.684", "Al -1.490 8.431 14.676", "Ru -0.022 12.647 16.796", "Al -1.490 10.529 16.797", "Ru 0.054 14.804 18.882", "Ru 2.980 2.107 6.253", "Al 1.490 0.000 6.296", "Ru 2.982 4.216 8.375", "Al 1.491 2.108 8.353", "Ru 2.982 6.324 10.459", "Al 1.492 4.216 10.466", "Ru 2.981 8.431 12.574", "Al 1.491 6.323 12.574", "Ru 2.984 10.540 14.684", "Al 1.503 8.431 14.688", "Ru 2.978 12.647 16.762", "Al 1.491 10.539 16.762", "Ru 2.928 14.706 18.882", "Al 1.474 12.647 18.834", "Ru 5.963 2.107 6.253", "Al 4.472 0.000 6.295", "Ru 5.962 4.216 8.375", "Al 4.472 2.108 8.352", "Ru 5.962 6.324 10.459", "Al 4.472 4.216 10.467", "Ru 5.962 8.431 12.574", "Al 4.472 6.323 12.574", "Ru 5.959 10.540 14.684", "Al 4.472 8.431 14.683", "Ru 5.966 12.647 16.762", "Al 4.472 10.549 16.797", "Ru 6.016 14.706 18.882", "Al 4.472 12.647 18.845", "Ru 8.942 2.108 6.253", "Al 7.453 0.000 6.296", "Ru 8.943 4.216 8.374", "Al 7.453 2.108 8.353", "Ru 8.943 6.323 10.459", "Al 7.452 4.216 10.466", "Ru 8.943 8.431 12.574", "Al 7.453 6.323 12.574", "Ru 8.946 10.538 14.684", "Al 7.440 8.431 14.688", "Ru 8.965 12.647 16.796", "Al 7.453 10.539 16.762", "Ru 8.890 14.804 18.882", "Al 7.470 12.647 18.834", "In -1.490 12.647 19.333"]}}, "clean_slab_r2SCAN": {"work_function_eV": 4.8, "moment_muB_per_cell": 2.61, "largest_move_from_the_crystal's_sites_ang": 0.04}, "rigid_opening_with_guests_r2SCAN": {"columns": ["opening_ang", "energy_J_per_m2", "traction_GPa", "largest_moment_muB"], "rows": ["0 | 0.0 | 0.04 | –", "0.25 | 0.375 | 26.0 | –", "0.45 | 0.977 | 32.9 | –", "0.52 | 1.206 | 33.0 | 0.23", "0.65 | 1.63 | 32.2 | 0.3", "0.9 | 2.378 | 27.4 | 0.35", "1.4 | 3.44 | 15.7 | 0.36", "2.2 | 4.22 | 5.47 | 0.34", "apart | 4.576 | – | 0.34"]}, "rigid_opening_clean_r2SCAN": {"columns": ["opening_ang", "energy_J_per_m2", "traction_GPa", "largest_moment_muB"], "rows": ["0 | 0.0 | 0.04 | –", "0.25 | 0.389 | 27.1 | –", "0.45 | 1.019 | 34.6 | –", "0.53 | 1.299 | 35.3 | –", "0.65 | 1.712 | 34.2 | 0.27", "0.9 | 2.511 | 29.4 | 0.34", "1.4 | 3.653 | 16.9 | 0.35", "2.2 | 4.492 | 5.88 | 0.33", "apart | 4.876 | – | 0.32"]}, "notes_on_the_results": {"doubts": ["From either of two starts, a single point for PBEsol's value kept under half the moments of the state that it repeats, so it may be another magnetic state's.", "From either of two starts, a single point for RPBE's value kept under half the moments of the state that it repeats, so it may be another magnetic state's.", "r²SCAN gave the host's atoms at the faces moments of up to 0.35 μB, though the crystal isn't a magnet. It tends to overstate metals' magnetism."]}, "run_times": ["r²SCAN relaxation of the crystal, in VASP (2 atoms): 242 s on 16 vCPUs (AMD EPYC).", "a search of cuts and their faces on the learned potential PET-MAD (14 atoms): 96 s on 16 vCPUs (AMD EPYC).", "r²SCAN relaxation of a slab, in VASP, 2 runs (14 atoms): 678 to 755 s each on 16 vCPUs (AMD EPYC, Intel Xeon).", "r²SCAN relaxation of a slab, from a shake, in VASP (14 atoms): 1,520 s on 16 vCPUs (AMD EPYC).", "a search of faces in a wider cell on the learned potential PET-MAD (56 atoms): 302 s on 16 vCPUs (AMD EPYC).", "r²SCAN relaxation of a slab, in VASP, 2 runs (56 atoms): 4,438 to 7,117 s each on 32 vCPUs (AMD EPYC, Intel Xeon).", "r²SCAN relaxation of a slab, from a shake, in VASP (56 atoms): 13,866 s on 32 vCPUs (AMD EPYC).", "a search of a guest's sites on the learned potential PET-MAD (56 atoms): 78 s on 16 vCPUs (Intel Xeon).", "r²SCAN single point of the closed cell, in VASP, 3 runs (56 atoms): 1,090 to 2,220 s each on 32 vCPUs (AMD EPYC).", "r²SCAN single point of a slab, in VASP, 6 runs (56 atoms): 4,129 to 16,058 s each on 32 vCPUs (AMD EPYC, Intel Xeon).", "r²SCAN single point of a partly opened cut, in VASP, 14 runs (56 atoms): 2,294 to 9,439 s each on 32 vCPUs (AMD EPYC, Intel Xeon).", "PBEsol relaxation of the crystal, in VASP (2 atoms): 28 s on 16 vCPUs (AMD EPYC).", "PBEsol single point of the closed cell, in VASP, 2 runs (56 atoms): 920 to 1,349 s each on 32 vCPUs (AMD EPYC).", "PBEsol single point of a slab, in VASP, 8 runs (56 atoms): 2,849 to 8,084 s each on 32 vCPUs (AMD EPYC, Intel Xeon).", "PBEsol single point of a partly opened cut, in VASP, 3 runs (56 atoms): 1,486 to 5,915 s each on 32 vCPUs (AMD EPYC, Intel Xeon).", "RPBE relaxation of the crystal, in VASP (2 atoms): 31 s on 16 vCPUs (AMD EPYC).", "RPBE single point of the closed cell, in VASP, 2 runs (56 atoms): 760 to 1,461 s each on 32 vCPUs (AMD EPYC, Intel Xeon).", "RPBE single point of a slab, in VASP, 8 runs (56 atoms): 4,161 to 11,533 s each on 32 vCPUs (AMD EPYC, Intel Xeon).", "RPBE single point of a partly opened cut, in VASP, 3 runs (56 atoms): 1,496 to 5,599 s each on 32 vCPUs (AMD EPYC, Intel Xeon).", "r²SCAN+rVV10 single point of the closed cell, in VASP, 2 runs (56 atoms): 1,462 to 1,974 s each on 32 vCPUs (AMD EPYC, Intel Xeon).", "r²SCAN+rVV10 single point of a slab, in VASP, 6 runs (56 atoms): 3,779 to 10,068 s each on 32 vCPUs (AMD EPYC, Intel Xeon).", "r²SCAN+rVV10 single point of a partly opened cut, in VASP, 2 runs (56 atoms): 1,692 to 6,685 s each on 32 vCPUs (AMD EPYC, Intel Xeon).", "r²SCAN relaxation of the crystal with its guest, in VASP (56 atoms): 3,835 s on 32 vCPUs (Intel Xeon)."]}